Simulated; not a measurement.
{"series": "Paramagnetic pairs with an interstitial Li in monoclinic HfO₂, at the charge +1", "what_changes": "its partner (a small v is a vacancy)", "about": "These values are gathered from the members' own records, and the series may have further members that aren't given here. A pair of members is compared in the methods that have both. The methods disagree on it if two put it in opposite orders, each by more than any stated margin, and it's otherwise too close to tell if one is within that margin. Signs are counted likewise. A percentage is null where the mean size is within the margin. Agreement between methods doesn't show that they're right.", "quantities": [{"quantity": "the principal hyperfine coupling of ¹⁷⁷Hf, for the shell and along the axis where it's largest in HSE06, in MHz", "methods_and_checks": ["These are calculated by DFT in VASP, in HSE06, a dielectric-dependent PBE0, r²SCAN and PBEsol, all at HSE06's static structure, with no spin–orbit coupling. Even in the hybrids, a small isotropic part can be off by tens of per cent or more for that reason, as each record's tests on radicals show. Each cell has one k-point. For the same spin density a coupling goes as 1/S. Against measured couplings, HSE06's median error in size was 7% for nuclei other than transition-metal guests' own, which passed our check, and 39% for those, which missed it: d³ and d⁵ ions were too small, and the d⁷ and d⁸ ions of Co, Ni and Cu too large."], "members": [{"member": "Al_Hf, S = 1/2", "HSE06": -25.2, "DD-PBE0": -24.1, "r²SCAN": -21.6, "PBEsol": -16.6}, {"member": "In_Hf, S = 1/2", "HSE06": -22.2, "DD-PBE0": -21.4, "r²SCAN": -19.9, "PBEsol": -15.5}, {"member": "La_Hf, S = 1/2", "HSE06": -21.7, "DD-PBE0": -20.9, "r²SCAN": -19.0, "PBEsol": -14.9}, {"member": "Lu_Hf, S = 1/2", "HSE06": -20.4, "DD-PBE0": -19.8, "r²SCAN": -18.3, "PBEsol": -13.1}, {"member": "N_O, S = 1/2", "note": "on site 2 of O's 2 kinds (3 Hf at a mean 2.08 Å in the crystal); never the lowest charge", "HSE06": -18.2, "DD-PBE0": -17.9, "r²SCAN": -21.4, "PBEsol": -15.6}, {"member": "Sc_Hf, S = 1/2", "HSE06": -14.6, "DD-PBE0": -14.2, "r²SCAN": -13.7, "PBEsol": -9.62}, {"member": "Y_Hf, S = 1/2", "note": "perhaps not the lowest state", "HSE06": -22.3, "DD-PBE0": -21.7, "r²SCAN": -20.3, "PBEsol": -14.4}], "agreement": {"margin": 1.0, "all methods": {"on_each_member's_sign": {"agree": 7, "disagree": 0}, "on_each_pair's_order": {"agree": 12, "disagree": 4, "too_close_to_tell": 5}}, "DD-PBE0 against HSE06": {"on_each_member's_sign": {"agree": 7, "disagree": 0}, "on_each_pair's_order": {"agree": 18, "disagree": 0, "too_close_to_tell": 3}, "mean_difference": 0.657, "mean_absolute_difference_as_percent_of_the_mean_size": 3.2, "mean_absolute_difference_in_changes_between_members_as_percent_of_their_mean_size": 8.1}, "r²SCAN against HSE06": {"on_each_member's_sign": {"agree": 7, "disagree": 0}, "on_each_pair's_order": {"agree": 12, "disagree": 4, "too_close_to_tell": 5}, "mean_difference": 1.49, "mean_absolute_difference_as_percent_of_the_mean_size": 11.6, "mean_absolute_difference_in_changes_between_members_as_percent_of_their_mean_size": 58.1}, "PBEsol against HSE06": {"on_each_member's_sign": {"agree": 7, "disagree": 0}, "on_each_pair's_order": {"agree": 13, "disagree": 2, "too_close_to_tell": 6}, "mean_difference": 6.41, "mean_absolute_difference_as_percent_of_the_mean_size": 31.0, "mean_absolute_difference_in_changes_between_members_as_percent_of_their_mean_size": 58.5}}}, {"quantity": "the principal hyperfine coupling of ¹⁷O, for the shell and along the axis where it's largest in HSE06, in MHz", "methods_and_checks": ["These are calculated by DFT in VASP, in HSE06, a dielectric-dependent PBE0, r²SCAN and PBEsol, all at HSE06's static structure, with no spin–orbit coupling. Even in the hybrids, a small isotropic part can be off by tens of per cent or more for that reason, as each record's tests on radicals show. Each cell has one k-point. For the same spin density a coupling goes as 1/S. Against measured couplings, HSE06's median error in size was 7% for nuclei other than transition-metal guests' own, which passed our check, and 39% for those, which missed it: d³ and d⁵ ions were too small, and the d⁷ and d⁸ ions of Co, Ni and Cu too large."], "members": [{"member": "Al_Hf, S = 1/2", "HSE06": -225.0, "DD-PBE0": -220.0, "r²SCAN": -241.0, "PBEsol": -179.0}, {"member": "In_Hf, S = 1/2", "HSE06": -209.0, "DD-PBE0": -204.0, "r²SCAN": -210.0, "PBEsol": -144.0}, {"member": "La_Hf, S = 1/2", "HSE06": -262.0, "DD-PBE0": -256.0, "r²SCAN": -277.0, "PBEsol": -202.0}, {"member": "Lu_Hf, S = 1/2", "HSE06": -280.0, "DD-PBE0": -271.0, "r²SCAN": -261.0, "PBEsol": -150.0}, {"member": "N_O, S = 1/2", "note": "on site 2 of O's 2 kinds (3 Hf at a mean 2.08 Å in the crystal); never the lowest charge", "HSE06": -27.4, "DD-PBE0": -27.4, "r²SCAN": -30.8, "PBEsol": -28.9}, {"member": "Sc_Hf, S = 1/2", "HSE06": -286.0, "DD-PBE0": -278.0, "r²SCAN": -280.0, "PBEsol": -158.0}, {"member": "Y_Hf, S = 1/2", "note": "perhaps not the lowest state", "HSE06": -284.0, "DD-PBE0": -276.0, "r²SCAN": -269.0, "PBEsol": -150.0}], "agreement": {"margin": 1.0, "all methods": {"on_each_member's_sign": {"agree": 7, "disagree": 0}, "on_each_pair's_order": {"agree": 14, "disagree": 6, "too_close_to_tell": 1}}, "DD-PBE0 against HSE06": {"on_each_member's_sign": {"agree": 7, "disagree": 0}, "on_each_pair's_order": {"agree": 21, "disagree": 0}, "mean_difference": 5.86, "mean_absolute_difference_as_percent_of_the_mean_size": 2.6, "mean_absolute_difference_in_changes_between_members_as_percent_of_their_mean_size": 3.7}, "r²SCAN against HSE06": {"on_each_member's_sign": {"agree": 7, "disagree": 0}, "on_each_pair's_order": {"agree": 19, "disagree": 2}, "mean_difference": 0.657, "mean_absolute_difference_as_percent_of_the_mean_size": 4.8, "mean_absolute_difference_in_changes_between_members_as_percent_of_their_mean_size": 17.8}, "PBEsol against HSE06": {"on_each_member's_sign": {"agree": 7, "disagree": 0}, "on_each_pair's_order": {"agree": 14, "disagree": 6, "too_close_to_tell": 1}, "mean_difference": 80.2, "mean_absolute_difference_as_percent_of_the_mean_size": 35.9, "mean_absolute_difference_in_changes_between_members_as_percent_of_their_mean_size": 65.5}}}]}